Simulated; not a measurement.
{"title": "H dissolved in Pd₂Si, between its sites and at its vacancies", "series": ["H in silicides, at vacancies", "H in silicides, between the sites", "Light impurities in Pd₂Si, at Pd vacancies", "Light impurities in Pd₂Si, at Si vacancies", "Light impurities in Pd₂Si, between the sites"], "method": "Plane-wave PAW DFT in VASP 6.6.1, in a neutral periodic cell of the ideal crystal, of fixed size, with no spin–orbit coupling. The supercells have no spin, though PBEsol tested the guest's main structures for a moment. The learned potentials PET-OMat-S 1.0 and PET-MAD-S 1.6 proposed structures and shaped the optimiser's steps, and give none of the values. r²SCAN relaxed them with quicker settings: a coarse 2×2×2 k-mesh, a smearing of 0.2 eV, a cutoff of 400 eV, and softer PAW datasets, some with fewer semicore shells. Those also gave the guest's force constants, by central differences with the host held still. Its final energies are single points at 500 eV, with the recommended or harder datasets, on a 5×5×4 mesh in the coarse mesh's density (Harris's energy), extrapolated from a smearing of 0.1 eV to none. For those each structure was given any symmetry that it had within 0.1 Å, and stretched to those datasets' lattice, which was relaxed at 800 eV. r²SCAN+rVV10, PBEsol and RPBE gave single points at those structures on the coarse mesh, stretched to each one's own lattice (for r²SCAN+rVV10 only to first order, by the pressure), and take r²SCAN's correction for the mesh and its force constants. Each relaxed its own gases and elements.", "search": "Each potential relaxed the guest from starts all over the crystal and within 2.8 Å of each vacancy, and shook the lowest forms. Forms with a neighbour of another element in the vacancy, and the guest at that neighbour's site, were also sought. r²SCAN screened the unlike low ones by single points, and relaxed the likeliest. A lower form can be missed, and the guest meets no other defect or guest. Twenty random cases were searched again, harder and from another seed but with the same potentials. They gave no lower interstitial, and one trap that was 0.04 eV lower. ", "definitions": "A solution energy is that of putting one guest atom in the crystal, in the lowest form found, and is positive where that costs energy. It's static unless it has the zero-point energies, of the guest and the gas alone. At a vacancy the guest may take the empty site or lie beside it, and the removed atom joins its own pure element (face-centred cubic Pd; diamond-cubic Si), so those energies are lower in a crystal that is poor in that element, and the sites are not for one equilibrium. A binding energy is that gained when an interstitial guest meets a vacancy that is already there. A solubility is the guests per host atom in equilibrium with 1 bar of each named gas, for an ideal gas and guests that don't meet. Above about −2 it only says how far the guest's activity must fall for the solution to be dilute, and any compound that the guest forms with the host would cap it. Values at a temperature count the guest's own harmonic vibrations and its equivalent places, but not the host's vibrations, expansion, melting or changes of phase, which can be worth a decade or two. A relaxation volume is the defect's swelling of the crystal at a fixed shape: the rise in the cell's pressure times its volume, over the bulk modulus for an even scaling of the perfect crystal. A free crystal's can differ much where the crystal is anisotropic or its atoms shift under pressure, and a small one even in sign. The strain energy is roughly what the even swelling would release, and hasn't been taken off.", "known_errors": "We found no sound measurement for this sort of guest and host, so these values are unchecked. In tests, a still finer mesh moved solution and binding energies by up to 0.07 eV (6%) in eight cases, harder datasets at 600 eV by up to 0.04 eV (1%) in six, and a self-consistent density moved five solution energies by up to 0.03 eV (1%). Seventeen metals' vacancies were within 3% of a second program's. The fine mesh's own correction can be 0.6 eV (20 to 60%), so the other methods, which borrow it, aren't wholly independent. The cell's size wasn't tested. Relaxation volumes come from the coarse mesh, and were up to 12% off for five interstitials, and probably about 20% for copper's vacancy, though one doubtful test gave 50%.", "host": {"name": "Pd₂Si", "structure": "Fe₂P type", "space_group": "P-62m (189)", "r²SCAN lattice constants, Å": [6.475, 6.475, 3.509], "r²SCAN bulk modulus, under a uniform stretch with no relaxation, GPa": 197, "supercell": "108 sites, about 11 Å or more from their images", "formation energy, eV per atom": {"r²SCAN": -0.69, "r²SCAN+rVV10": -0.7, "PBEsol": -0.76, "RPBE": -0.66}, "r²SCAN mean Bader charges, e": {"Pd": -0.39, "Si": 0.77}}, "forms": {"as an interstitial": {"solution energy, eV": {"from H₂ gas": {"static": {"r²SCAN": 0.71, "r²SCAN+rVV10": 0.69, "PBEsol": 0.5, "RPBE": 0.79}, "with zero-point energies": {"r²SCAN": 0.71, "r²SCAN+rVV10": 0.7, "PBEsol": 0.52, "RPBE": 0.8}}}, "agreement": "r²SCAN, r²SCAN+rVV10, PBEsol and RPBE put the static solution energy from H₂ gas from 0.50 to 0.79 eV, a spread of 41% of r²SCAN's value.", "log₁₀ of the solubility in this form": {"under H₂": {"100 °C": {"r²SCAN": -12.2, "r²SCAN+rVV10": -12.0, "PBEsol": -9.6, "RPBE": -13.4}, "400 °C": {"r²SCAN": -8.0, "r²SCAN+rVV10": -7.9, "PBEsol": -6.6, "RPBE": -8.7}, "800 °C": {"r²SCAN": -6.0, "r²SCAN+rVV10": -5.9, "PBEsol": -5.1, "RPBE": -6.5}}}, "r²SCAN's lowest form": {"form": "The guest lies 1.64 Å from the nearest site, which is one of Pd.", "guest's nearest atoms' distances, Å": {"Pd": [1.76, 1.88, 1.88, 2.23]}, "guest's Bader charge, e": -0.07, "guest's Bader volume, Å³": 3.0, "quanta of the guest's vibrations, meV": [71, 91, 128], "relaxation volume, Å³": 4.5, "strain energy of the fixed cell, eV": 0.01, "atoms around the guest (x y z from it, Å)": "Pd 1.46 0.99 0.00; Pd 0.14 -0.84 1.68; Pd 0.14 -0.84 -1.68; Pd -2.21 -0.27 0.00; Si -0.72 1.43 1.93; Si -0.72 1.43 -1.93; Si -0.74 -2.46 0.00; Pd 1.86 -2.45 0.00; Si 2.57 -0.48 1.79; Si 2.57 -0.48 -1.79; Pd -1.37 3.13 0.00"}, "other low forms": [{"static energy over that form, eV": {"r²SCAN": 0.04, "r²SCAN+rVV10": 0.03, "PBEsol": 0.04, "RPBE": 0.04}, "in r²SCAN": {"form": "The guest lies 1.66 Å from the nearest site, which is one of Pd.", "guest's nearest atoms' distances, Å": {"Pd": [1.77, 1.81, 2.08], "Si": [2.1]}, "guest's Bader charge, e": -0.12, "guest's Bader volume, Å³": 3.3, "quanta of the guest's vibrations, meV": [37, 109, 121], "relaxation volume, Å³": 4.0, "strain energy of the fixed cell, eV": 0.01, "atoms around the guest (x y z from it, Å)": "Pd 1.58 -0.67 0.40; Pd 0.31 1.15 -1.36; Pd -1.97 0.56 0.39; Si -0.54 -1.13 -1.68; Pd 0.31 1.16 2.11; Si -0.54 -1.11 2.25; Si -0.55 2.72 0.38; Si 2.74 0.81 -1.40; Pd -1.21 -2.94 0.37; Pd 1.01 -2.91 -1.38; Pd 2.02 2.69 0.38"}}]}, "at the Pd vacancy": {"site": "Pd has 2 kinds of site, and its lowest vacancy found is on the Wyckoff site 3g with or without the guest.", "lone vacancy's formation energy, eV": {"r²SCAN": 1.56, "r²SCAN+rVV10": 1.7, "PBEsol": 1.72, "RPBE": 1.45}, "solution energy, with the making of the vacancy, eV": {"from H₂ gas": {"static": {"r²SCAN": 1.89, "r²SCAN+rVV10": 1.99, "PBEsol": 1.86, "RPBE": 1.91}, "with zero-point energies": {"r²SCAN": 1.92, "r²SCAN+rVV10": 2.02, "PBEsol": 1.89, "RPBE": 1.95}}}, "binding energy, eV": {"static": {"r²SCAN": 0.37, "r²SCAN+rVV10": 0.4, "PBEsol": 0.36, "RPBE": 0.33}, "with zero-point energies": {"r²SCAN": 0.35, "r²SCAN+rVV10": 0.38, "PBEsol": 0.34, "RPBE": 0.3}}, "agreement": "r²SCAN, r²SCAN+rVV10, PBEsol and RPBE put the static binding energy from 0.33 to 0.40 eV, a spread of 19% of r²SCAN's value.", "log₁₀ of the vacancies per host atom that would trap half of the guests": {"100 °C": {"r²SCAN": -4.6, "r²SCAN+rVV10": -4.9, "PBEsol": -4.4, "RPBE": -4.0}, "400 °C": {"r²SCAN": -2.3, "r²SCAN+rVV10": -2.5, "PBEsol": -2.3, "RPBE": -2.0}, "800 °C": {"r²SCAN": -1.2, "r²SCAN+rVV10": -1.4, "PBEsol": -1.2, "RPBE": -1.0}}, "in r²SCAN": {"form": "The guest lies 1.18 Å from the nearest site, which is one of Pd. Site with no atom of its own within 0.7 Å: Pd (1.2 Å from the guest).", "guest's nearest atoms' distances, Å": {"Pd": [1.76, 1.76]}, "guest's Bader charge, e": -0.06, "guest's Bader volume, Å³": 4.6, "quanta of the guest's vibrations, meV": [57, 138, 140], "relaxation volume, Å³": -0.4, "strain energy of the fixed cell, eV": 0.0, "atoms around the guest (x y z from it, Å)": "Pd 0.90 0.00 1.51; Pd 0.90 0.00 -1.51; Si -0.53 1.93 1.83; Si -0.53 -1.93 1.83; Si -0.53 1.93 -1.83; Si -0.53 -1.93 -1.83; Si 2.83 0.00 0.00; Pd 1.62 2.35 0.00; Pd 1.62 -2.35 0.00"}}, "at the Si vacancy": {"site": "Si has 2 kinds of site, and its lowest vacancy found is on the Wyckoff site 2c with or without the guest.", "lone vacancy's formation energy, eV": {"r²SCAN": 2.32, "r²SCAN+rVV10": 2.52, "PBEsol": 2.95, "RPBE": 2.1}, "solution energy, with the making of the vacancy, eV": {"from H₂ gas": {"static": {"r²SCAN": 2.26, "r²SCAN+rVV10": 2.4, "PBEsol": 2.71, "RPBE": 2.25}, "with zero-point energies": {"r²SCAN": 2.27, "r²SCAN+rVV10": 2.42, "PBEsol": 2.73, "RPBE": 2.27}}}, "binding energy, eV": {"static": {"r²SCAN": 0.77, "r²SCAN+rVV10": 0.8, "PBEsol": 0.75, "RPBE": 0.65}, "with zero-point energies": {"r²SCAN": 0.76, "r²SCAN+rVV10": 0.8, "PBEsol": 0.74, "RPBE": 0.64}}, "agreement": "r²SCAN, r²SCAN+rVV10, PBEsol and RPBE put the static binding energy from 0.65 to 0.80 eV, a spread of 19% of r²SCAN's value.", "log₁₀ of the vacancies per host atom that would trap half of the guests": {"100 °C": {"r²SCAN": -10.9, "r²SCAN+rVV10": -11.3, "PBEsol": -10.6, "RPBE": -9.2}, "400 °C": {"r²SCAN": -6.2, "r²SCAN+rVV10": -6.4, "PBEsol": -6.0, "RPBE": -5.3}, "800 °C": {"r²SCAN": -4.0, "r²SCAN+rVV10": -4.1, "PBEsol": -3.9, "RPBE": -3.4}}, "in r²SCAN": {"form": "The guest lies 1.18 Å from the nearest site, which is one of Si. Site with no atom of its own within 0.7 Å: Si (1.2 Å from the guest).", "guest's nearest atoms' distances, Å": {"Pd": [1.77, 1.82, 2.01]}, "guest's Bader charge, e": -0.09, "guest's Bader volume, Å³": 4.3, "quanta of the guest's vibrations, meV": [68, 101, 137], "relaxation volume, Å³": -0.9, "strain energy of the fixed cell, eV": 0.0, "atoms around the guest (x y z from it, Å)": "Pd -1.50 -0.33 -0.88; Pd -0.37 1.52 0.93; Pd 0.14 -1.77 0.95; Si 0.85 0.11 2.71; Pd 1.66 2.30 -0.89; Pd 2.35 -1.65 -0.84; Si -2.40 -1.78 0.91; Pd -1.56 -0.30 2.71; Si -2.39 1.91 -0.82; Pd 2.98 0.56 0.97; Pd -0.59 1.70 -2.64; Pd 0.16 -1.98 -2.63"}}}, "run_times": ["a perfect crystal, relaxed in r²SCAN in VASP, 4 runs (1 to 9 atoms): 72 to 520 s each on 32 vCPUs (AMD EPYC, Intel Xeon).", "a perfect crystal, relaxed in PBEsol in VASP, 3 runs (1 to 9 atoms): 35 to 534 s each on 32 vCPUs (AMD EPYC, Intel Xeon).", "a perfect crystal, relaxed in RPBE in VASP, 3 runs (1 to 9 atoms): 33 to 388 s each on 32 vCPUs (AMD EPYC, Intel Xeon).", "a perfect crystal, relaxed in r²SCAN+rVV10 in VASP, 3 runs (1 to 9 atoms): 38 to 1,070 s each on 32 vCPUs (AMD EPYC, Intel Xeon).", "a reference gas, relaxed in r²SCAN in VASP, with its vibrations (2 atoms): 197 s on 16 vCPUs (AMD EPYC).", "a reference gas, relaxed in PBEsol in VASP, with its vibrations (2 atoms): 195 s on 16 vCPUs (AMD EPYC).", "a reference gas, relaxed in RPBE in VASP, with its vibrations (2 atoms): 90 s on 16 vCPUs (AMD EPYC).", "a reference gas, relaxed in r²SCAN+rVV10 in VASP, with its vibrations (2 atoms): 550 s on 16 vCPUs (AMD EPYC).", "single points in r²SCAN and r²SCAN+rVV10 in VASP, with Bader charges by critic2, and r²SCAN's levels on the fine mesh, 12 runs (107 to 109 atoms): 1,600 to 8,010 s each on 32 vCPUs (AMD EPYC, Intel Xeon).", "a PBEsol single point in VASP, on the coarse mesh, 12 runs (107 to 109 atoms): 345 to 913 s each on 16 vCPUs (AMD EPYC, Intel Xeon).", "a RPBE single point in VASP, on the coarse mesh, 12 runs (107 to 109 atoms): 459 to 1,353 s each on 16 vCPUs (AMD EPYC, Intel Xeon).", "a search for forms and paths with the learned potential PET-OMat-S 1.0, which only proposes structures (109 atoms): 1,155 s on 8 vCPUs (AMD EPYC).", "a search for forms and paths with the learned potential PET-MAD-S 1.6, which only proposes structures (109 atoms): 3,177 s on 8 vCPUs (AMD EPYC).", "the choice of the next runs, with any further paths from the learned potential PET-OMat-S 1.0, 9 runs: 2 to 25 s each on 4 vCPUs (AMD EPYC, Intel Xeon).", "a r²SCAN single point in VASP, to screen a proposed structure, 40 runs (107 to 109 atoms): 385 to 1,917 s each on 16 vCPUs (AMD EPYC, Intel Xeon).", "a r²SCAN relaxation in VASP, with the guest's force constants, 9 runs (108 to 109 atoms): 1,196 to 6,282 s each on 32 vCPUs (AMD EPYC, Intel Xeon).", "a r²SCAN search for a saddle in VASP, with the guest's force constants and a descent to its ends, 10 runs (109 atoms): 910 to 5,466 s each on 32 vCPUs (AMD EPYC, Intel Xeon).", "a r²SCAN search for a saddle in VASP, from an elastic band, with the guest's force constants and a descent to its ends (109 atoms): 7,718 s on 32 vCPUs (Intel Xeon).", "PBEsol single points in VASP, with and without spin, 4 runs (108 to 109 atoms): 1,324 to 1,494 s each on 16 vCPUs (AMD EPYC, Intel Xeon).", "a search for single sites' forms with the learned potential PET-MAD-S 1.6, which only proposes structures, 2 runs (107 atoms): 1,439 to 1,622 s each on 4 vCPUs (AMD EPYC).", "a search for single sites' forms with the learned potential PET-OMat-S 1.0, which only proposes structures, 2 runs (107 atoms): 1,088 to 1,209 s each on 4 vCPUs (AMD EPYC).", "a r²SCAN relaxation in VASP, 4 runs (107 atoms): 832 to 959 s each on 32 vCPUs (AMD EPYC, Intel Xeon).", "a search for the guest's forms at a vacancy with the learned potential PET-OMat-S 1.0, which only proposes structures, 4 runs (108 atoms): 324 to 497 s each on 8 vCPUs (AMD EPYC, Intel Xeon).", "a search for the guest's forms at a vacancy with the learned potential PET-MAD-S 1.6, which only proposes structures, 2 runs (108 atoms): 380 to 488 s each on 8 vCPUs (AMD EPYC)."]}